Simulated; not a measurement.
{"reaction": "AlF3 + SiH2Cl2 → AlClF2 + SiH2ClF", "what": "Exchange of ligands in the gas: F on Al changes places with Cl on the Si of SiH2Cl2.", "about": "One reaction of two uncharged molecules in the gas. The first is a precursor for atomic layer or chemical vapour deposition, a fragment of one or the product of its earlier exchanges, and the other a co-reactant, etchant, by-product or radical that it may meet. Such reactions run where doses overlap, and are only analogues of those on a surface. The reaction was listed by rule, so the same pair may react faster in another way, and its molecules may never have been made. Each is taken as a monomer, though some, such as BH3 and many of Al's, dimerise. Formulas show which atoms are joined, and no multiple bonds.", "method": {"program": "PySCF 2.15.1, in Gaussian basis sets with density fitting. Elements beyond Kr have scalar-relativistic core potentials, and lighter ones no relativity.", "search": "The learned potential OrbMol-v2 searched each molecule's shapes, conformers and spins. It sought the path from random guesses with the bonds half made, and by drawing the free molecules together, and followed each saddle down on both sides. Isomers of one complex are taken to interconvert freely.", "structures": "The lowest few forms of each molecule and the lowest path's saddles were relaxed in ωB97X-D3(BJ), in def2-TZVP with def2-SVP on C and H. So were that path's intermediates, and the reactants' complex and the deepest one where the potential binds them by over 34 kJ/mol, in one whole spin. That functional also gave the harmonic vibrations (by finite differences), the dipoles, the Mayer bond orders and the Hirshfeld charges, whose free atoms are spherical, spin-restricted Hartree–Fock ones.", "energies": "Single points on those structures in def2-TZVPD, with no counterpoise correction. ωB97M-V is the main method, and each molecule has the spin that is lowest in it. Open shells are unrestricted, and so is a singlet saddle, pair's complex or molecule with a partly filled d shell, where ωB97X-D3(BJ) finds that lower. Those states were tested for stability only in that functional, from which the others start. The d⁰ molecules of Cr, Ru and Os were tested too, unless a doubt says otherwise, but are taken as open shells only where all four functionals prefer that by 8 kJ/mol or more, since exact exchange favours it. Other singlet molecules are restricted and untested. r²SCAN has no exact exchange, and usually puts barriers too low. Spin–orbit coupling is left out, but for the levels of free O, OH and halogen atoms, which are from separate first-order PBE0 runs in our DFT code.", "CCSD(T)": "On restricted Hartree–Fock orbitals with a frozen core, in def2-TZVPP, plus MP2's change on going to def2-QZVPP. It isn't extrapolated to a complete basis. Transition metals' outer s and p shells, and the d shells of Ga to Br and In to I, are correlated in these valence bases with no counterpoise correction, which overbinds their saddles and complexes (by up to 26 kJ/mol, or 39%, in a few tests in MP2).", "thermal_terms": "Ideal gases at 1 bar, of rigid rotors with unscaled harmonic vibrations, each in one conformer. The entropy of modes under about 100 cm⁻¹ is damped by Grimme's formula. All the methods share these terms.", "rates": "Transition-state theory from the free reactants over each saddle, with Eckart's tunnelling. That is in series with their meeting, as hard spheres 5 Å across, and with the products' parting, by detailed balance with such a meeting (or for a single product, with its falling apart at kT/h). They're forward rates, in the limit of high pressure, with any complex in a steady state. An error of 10 kJ/mol changes one eightfold at 300 °C. The shared entropies' error can be tenfold too, and isn't in the spread."}, "known_errors": ["Against measurements on small molecules, ωB97M-V missed three of our five marks. Its reaction enthalpies are off by 7 kJ/mol on average (8%) in 27 cases with no transition metal, which passed, and by 20 (24%) in 14 with one, which missed. Its 16 rates of abstraction are off threefold on average, which passed. Its 12 other rates are off twentyfold, and their changes between like cases by 106%, which missed. The worst are its only two of transition metals: Ti(NMe2)4 with NH3 is ten million times too slow, for no known reason, and Fe(CO)4 with H2, which changes spin, 20,000 times too fast. Its 20 activation energies are off by 7 kJ/mol (42%), which missed. In that order CCSD(T), which lacks that Ti case, is off by 6%, 16%, elevenfold, eightfold and 21%. Four more cases have no calculated rate. Nearly all the rates are of silanes and germanes, and none is of Mo, W, Ru, Rh or Ir, nor of an exchange between centres, a silylation, an addition to an oxo or a transfer of O.", "In 47 random cases with a rate, most of them small, a separate search from other random starts gave one over ten times higher in 1 (2%), by 300,000 times, and over ten times lower in 2.", "DFT refines only the potential's lowest saddle for a stage, unless that fails. "], "molecules": {"AlF3": {"spin": "singlet", "reacting_bonds": ["Al–F 1.64 Å, order 1.15"], "charges_e": ["Al +0.86"], "dipole_D": 0.0, "symmetry_number": 6}, "SiH2Cl2": {"spin": "singlet", "reacting_bonds": ["Si–Cl 2.04 Å, order 1.18"], "charges_e": ["Si +0.35"], "dipole_D": 1.23, "symmetry_number": 2}, "AlClF2": {"spin": "singlet", "reacting_bonds": ["Al–Cl 2.06 Å, order 1.27"], "charges_e": ["Al +0.75"], "dipole_D": 0.44, "symmetry_number": 2}, "SiH2ClF": {"spin": "singlet", "reacting_bonds": ["Si–F 1.59 Å, order 1.11"], "charges_e": ["Si +0.44"], "dipole_D": 1.38, "symmetry_number": 1}}, "reaction_enthalpy_at_298_K_kJ_mol": {"ωB97M-V": -22.2, "PW6B95-D3(BJ)": -21.0, "PBE0-D3(BJ)": -19.2, "r²SCAN-D4": -22.6, "CCSD(T)": -21.2, "range": "3.4 kJ/mol, 16% of their mean size", "signs": "agree"}, "of_which_zero_point_kJ_mol": 0.6, "reaction_entropy_at_298_K_J_mol_K": 15.0, "ωB97M-V_reaction_free_energy_at_1_bar_kJ_mol": {"100 °C": -27.7, "200 °C": -29.2, "300 °C": -30.7, "400 °C": -32.1}, "paths": [{"whole_spin": "singlet", "tries": 192, "path": "The lowest found. A lower one may exist.", "stages": [{"saddle_between": "the reactants' complex and the products' complex, by descents in DFT", "imaginary_mode_cm-1": "170i", "enthalpy_over_the_free_reactants_at_298_K_kJ_mol": {"ωB97M-V": -20.2, "PW6B95-D3(BJ)": -22.8, "PBE0-D3(BJ)": -19.4, "r²SCAN-D4": -23.6, "CCSD(T)": -10.7, "range": "12.9 kJ/mol, 67% of their mean size", "signs": "agree"}, "of_which_zero_point_kJ_mol": 4.5, "entropy_at_298_K_J_mol_K": -161.9, "parting": ["Al–F 1.79 Å, order 0.62", "Si–Cl 2.45 Å, order 0.55"], "forming": ["Al–Cl 2.19 Å, order 0.80", "Si–F 1.85 Å, order 0.56"], "charge_on_the_first_reactants_atoms_e": -0.11, "structure_Å": "Al 0.00 0.00 0.00; F -1.63 0.18 -0.10; F 0.89 -0.41 -1.32; F 0.41 -1.11 1.35; Cl 0.97 1.51 1.26; Si 1.54 -0.43 2.65; H 0.98 -1.51 3.48; H 2.79 -0.70 1.94; Cl 1.88 0.94 4.15"}], "lowest_complexes_found": [{"what": "the products' complex", "enthalpy_over_the_free_reactants_at_298_K_kJ_mol": {"ωB97M-V": -91.4, "PW6B95-D3(BJ)": -90.1, "PBE0-D3(BJ)": -84.8, "r²SCAN-D4": -93.2, "range": "8.4 kJ/mol, 9% of their mean size", "signs": "agree"}, "entropy_at_298_K_J_mol_K": -141.6, "parting": ["Al–F 1.92 Å, order 0.43", "Si–Cl 4.39 Å, order 0.00"], "forming": ["Al–Cl 2.08 Å, order 1.21", "Si–F 1.68 Å, order 0.79"], "charge_on_the_first_reactants_atoms_e": -0.09}, {"what": "the reactants' complex", "enthalpy_over_the_free_reactants_at_298_K_kJ_mol": {"ωB97M-V": -59.0, "PW6B95-D3(BJ)": -60.3, "PBE0-D3(BJ)": -58.6, "r²SCAN-D4": -61.3, "range": "2.7 kJ/mol, 5% of their mean size", "signs": "agree"}, "entropy_at_298_K_J_mol_K": -146.9, "parting": ["Al–F 1.67 Å, order 0.97", "Si–Cl 2.13 Å, order 0.90"], "forming": ["Al–Cl 2.38 Å, order 0.48", "Si–F 2.67 Å, order 0.08"], "charge_on_the_first_reactants_atoms_e": -0.27}]}], "rates": {"°C": [100, 200, 300, 400], "log10_rate_constant_cm3_per_molecule_and_s": {"ωB97M-V": [-12.1, -12.5, -12.8, -12.9], "PW6B95-D3(BJ)": [-11.7, -12.3, -12.6, -12.7], "PBE0-D3(BJ)": [-12.2, -12.6, -12.9, -13.0], "r²SCAN-D4": [-11.6, -12.2, -12.5, -12.7], "CCSD(T)": [-13.4, -13.6, -13.7, -13.7], "range": [1.8, 1.4, 1.2, 1.0]}, "ωB97M-V_log10_chance_per_collision": [-2.6, -3.1, -3.4, -3.6], "ωB97M-V_limited_at_300_°C_by": "a saddle", "ωB97M-V_tunnelling_factor_at_the_highest_saddle": [1.0, 1.0, 1.0, 1.0]}, "doubts": ["Some of these results are doubtful; see the notes after them."], "notes_on_the_results": {"doubts": ["Its highest saddle lies below the free reactants in electronic energy, where transition-state theory overstates the rate. No barrier was sought on the way into the complex before it."]}, "run_times": ["search over shapes, conformers and spins, with the learned potential OrbMol-v2, 4 runs (4 to 5 atoms): 13 to 23 s each on 4 vCPUs (AMD EPYC, Intel Xeon).", "ωB97X-D3(BJ) relaxations and vibrations, and single points in four functionals, in PySCF, 4 runs (4 to 5 atoms): 51 to 66 s each on 4 vCPUs (AMD EPYC).", "search for a reaction's path, with the learned potential OrbMol-v2, 2 runs (9 atoms): 205 to 312 s each on 16 vCPUs (AMD EPYC).", "ωB97X-D3(BJ) saddle search and vibrations, and single points in four functionals, in PySCF (9 atoms): 989 s on 8 vCPUs (AMD EPYC).", "ωB97X-D3(BJ) relaxation of a complex, its vibrations, and single points in four functionals, in PySCF, 2 runs (9 atoms): 413 to 708 s each on 8 vCPUs (AMD EPYC).", "CCSD(T) in a triple-zeta basis, and MP2 in that and a quadruple-zeta one, in PySCF (9 atoms): 897 s on 16 vCPUs (AMD EPYC).", "CCSD(T) in a triple-zeta basis, and MP2 in that and a quadruple-zeta one, in PySCF, 4 runs (4 to 5 atoms): 43 to 63 s each on 4 vCPUs (AMD EPYC)."]}